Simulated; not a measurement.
{"formula": "Sc3RhGa5", "space_group": "P-62m", "property": "orbital make-up of the electronic states", "method": {"name": "r²SCAN, with Löwdin's projections of the states", "program": "our DFT code", "known_error": "In our tests on 61 crystals, our DFT code and VASP agreed within 0.05 eV on a centre and 1 point on a share nine times in ten, but another choice of orbitals often changes a share by 10 to 60% of itself, and typically moves a centre by 0.1 eV, or by 0.3 for an early metal's d and 0.7 for a metal's p."}, "notes": ["Our DFT code projects the states on free atoms' orbitals, made orthogonal by Löwdin's method, and our own script averages over energy, so counts and shares are approximate.", "A shell's centre is the mean energy of the middle 80% of its filled states, over all its element's atoms, and its marks are the means around their 10% and 90% points. Its count includes its share of the bonds, so a formally empty shell has one too.", "Energies are from the Fermi level, and states are counted down to −12 eV, or −17 for Sc 3d, Ga 4s and Ga 4p. A shell may have gaps between its marks, so its centre is a mean and needn't be a level. Weight in a distant band can pull a mark far out, and the centre too.", "Densities of states are of both spins, and are converged to about 5%, except beside narrow peaks and in dips. Those at the Fermi level are averaged over about 0.1 eV, so beside a steep edge they take in its tail.", "The rest of the states lies in shells that aren't named, such as most elements' outer s, or in no orbital, as between the atoms. Most metals' empty p shells aren't projected on, so their neighbours' counts and shares take in part of that weight.", "The d shell of Sc is wide enough to take in part of the neighbours' states, so its weight in the filled states and at the Fermi level can be too high."], "values": {"filled_shells": {"Sc 3d": {"electrons_per_atom": 1.8, "centre_eV": -1.79, "lower_mark_eV": -5.7, "upper_mark_eV": -0.4}, "Rh 4d": {"electrons_per_atom": 8.4, "centre_eV": -2.56, "lower_mark_eV": -4.1, "upper_mark_eV": -1.2}, "Ga 4s": {"electrons_per_atom": 1.0, "centre_eV": -6.88, "lower_mark_eV": -9.5, "upper_mark_eV": -2.8}, "Ga 4p": {"electrons_per_atom": 2.4, "centre_eV": -3.0, "lower_mark_eV": -7.5, "upper_mark_eV": -0.7}}, "states_at_the_fermi_level_per_eV_per_atom": 0.28, "mean_states_per_eV_per_atom_in_ranges_from_the_fermi_level": {"−1.5 to 0 eV": 0.6, "−0.3 to 0 eV": 0.36, "0 to 0.3 eV": 0.25, "0 to 1.5 eV": 0.35}, "shares_at_the_fermi_level_percent": {"Sc 3d": 48, "Ga 4p": 34, "Rh 4d": 8, "Ga 4s": 3, "the rest": 5}, "states_at_the_fermi_level_per_eV_per_atom_of_its_element": {"Sc 3d": 0.41, "Rh 4d": 0.22, "Ga 4s": 0.017, "Ga 4p": 0.18}}, "structure": {"cell": {"a": 6.618, "c": 4.097}, "sites": [["Sc", "3f", 0.4158, 0, 0], ["Rh", "1a", 0, 0, 0], ["Ga", "2d", "1/3", "2/3", 0.5], ["Ga", "3g", 0.7578, 0, 0.5]], "relaxed_in": "r²SCAN", "starting_structure": "a guess, made by putting other elements into another crystal's structure, and relaxing or resizing it with learned potentials"}, "ground_state": {"method": "r²SCAN", "program": "our DFT code", "energy_above_hull_meV_per_atom": 0, "magnetic_order": "none"}, "notes_on_the_results": {"notes": ["Within 1.5 eV of the Fermi level the density of states, per eV and atom and averaged over about 0.1 eV, is highest (0.95) at −0.70 eV. Within 1.5 eV of the Fermi level it is lowest (0.24) at +0.20 eV."]}, "run_times": {"this_property": ["Our DFT code, r²SCAN single point with density of states (9 atoms, 324 k-points, 2,304-point k-mesh for the density of states): 24 s on 16 vCPUs (AMD EPYC)."]}}